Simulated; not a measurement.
{"what": "One Ar atom of 50 eV hits hydroxylated monoclinic HfO₂(-111), with 2.3 terminal OH, 2.3 bridging OH and 2.3 H₂O per nm², along the normal, as an ion from a plasma would", "aimed_at": "a point 0.1 Å from the highest Hf atom", "series": "Other records change one of the energy, the projectile, the angle, the aim and the surface.", "method": "Born–Oppenheimer dynamics on r²SCAN forces from plane-wave PAW DFT in VASP, at a cutoff of 400 eV, with the PAW files H_GW, O_GW_new, Hf_sv_GW and Ar_GW, the Γ point, Gaussian smearing of 0.08 eV and no dipole correction. Our script moved the atoms by velocity Verlet, with a varying time step. The slab was relaxed in r²SCAN, to forces of 0.03 eV/Å, and starts at rest, with no thermal or zero-point motion. The Ar arrives as a neutral atom with 50 eV far from the surface, and stands for an ion that has been neutralised on its way in. The atoms at the slab's back are on weak springs, with friction and a mass of at least 16 daltons, so that they take up the shock as a deep solid would. Atoms over 4.6 Å to the side of the first contact have a weaker friction, which takes up what would have spread sideways, unless the projectile has touched them or they're off their sites. Spin-polarised states are tried as atoms come loose. They're also tried every 70 steps while a bond is broken. From 254 fs on, up to 32 more trials come every four steps while a recoil of B, C, N, O, S, Se, Mo or W that has been torn from its bonds has no moment, or has come back with a high spin (when a lower one is tried), and up to 20 of them every ten steps while a bond is broken and there's no spin. A torn recoil counts as loose. If a trial's state is lower, and the atom or group that gains the moment is loose, that gets the difference back as motion, having been pulled back by too high a state. Otherwise the difference is lost. Whatever comes clear of the slab is taken out of the cell, and its energy is corrected for the rest of its way by calculating it and the slab apart. The run ends 60 fs after the last atom had 1 eV or was on its way out, or at a limit of time or steps. It goes on for up to 510 fs after the hardest collision while a halogen, or a projectile heavier than He, is driven in and most of the energy is potential, since it may then rebound. If a bond has changed, an atom other than H is over 2 Å from its place, or the slab has gained or lost an atom, it's then relaxed with its back held, which is a sudden quench.", "surface": "The slab was cut from the bulk crystal, with 3 trilayers, of which the lowest is held. Water was partly split on it, at places that were sought with the learned potential PET-MAD and ranked in r²SCAN+rVV10. Its back has the same ending, which is held too. For this impact it was thickened by 3.1 Å of its crystal. The cell is Hf₄₈O₁₀₈H₂₄, over 131 Å², and 14.5 Å thick. Here only 48 atoms count as its back, and the rest are free.", "known_errors": "This is one trajectory, and no yield or mean. The first collision changes smoothly with the aim and the energy, but what leaves and what damage stays can change wholly with a shift of a few tenths of an Å, as a real surface's vibrations would bring. The surface is undamaged, where one under a plasma is soon disordered. The electrons stay in their ground state, so an ion's neutralisation energy and any heating of the electrons are left out. Along the part of its path that lies no more than 1 Å outside the slab, Lindhard and Scharff's formula puts the projectile's loss to them at 3.0 eV (6% of its energy), which is only a rough guide for so slow an atom, and ignores the slab's gap, which should lessen it. The usual cells' sizes and frictions were tested with the learned potential NEP89 and a ZBL repulsion, on 780 impacts of Ar at 25 to 75 eV on 13 surfaces, against cells of about 800 to 1,500 atoms, which for the amorphous ones were wider but no deeper. The projectile's fate was the same in 97%, and the energy that it kept differed by a mean 0.4% of the impact's. Where either cell lost an atom off its top, both lost as many in about 70%. The counts of broken bonds differed by 28% of their mean. This sort of impact hasn't been checked against measurements.", "doubts": ["Some of these results are doubtful; see the notes after them."], "depths": "Depths count down from the host's top, which is the highest atom of its own elements in the slab at rest, outside any loose molecule, and are negative above that. Bonds are judged by distance.", "first_atoms_near_the_line_of_flight_in_r²SCAN": [{"atom": "O", "depth_Å": 0.97, "off_the_line_by_Å": 1.78, "bonded_to": "2 Hf and 1 H", "its_shortest_bond_Å": 0.98, "Bader_charge_e": -1.38}, {"atom": "Hf", "depth_Å": 2.09, "off_the_line_by_Å": 0.1, "bonded_to": "6 O", "its_shortest_bond_Å": 1.99, "Bader_charge_e": 2.64}, {"atom": "O", "depth_Å": 2.29, "off_the_line_by_Å": 1.95, "bonded_to": "3 Hf", "its_shortest_bond_Å": 2.05, "Bader_charge_e": -1.29}, {"atom": "O", "depth_Å": 3.57, "off_the_line_by_Å": 1.29, "bonded_to": "3 Hf", "its_shortest_bond_Å": 1.99, "Bader_charge_e": -1.28}], "outcome_in_r²SCAN": "The Ar is reflected, and keeps 21.24 eV (42.5% of its energy). Nothing else leaves within 420 fs. Once relaxed, atoms of the slab that have moved by over 1 Å: 1 H (it began 0.1 Å above the host's top). The furthest move is 2.06 Å. Bonds between its remaining atoms that are broken: none. New ones: none. That is only a rearrangement, within 0.2 eV of the untouched slab's energy.", "the_trajectory_in_r²SCAN": {"fs": 420, "steps": 337, "the_projectile's_greatest_depth_Å": 0.79, "its_closest_approaches_Å": {"H": 2.17, "Hf": 1.38, "O": 1.98}, "what_came_clear": [{"what": "Ar", "through": "the top", "clear_after_fs": 57, "kinetic_energy_far_away_eV": 21.24, "degrees_from_the_normal": 10, "turned_by_degrees": 170, "cost_of_the_rest_of_its_way_when_taken_out_eV": 0.03}], "greatest_kinetic_energy_of_one_of_the_slab's_atoms_eV": {"O": {"in_the_trajectory": 5.21, "from_a_head-on_collision_of_two_free_atoms": 40.84}, "Hf": {"in_the_trajectory": 24.59, "from_a_head-on_collision_of_two_free_atoms": 29.89}, "H": {"in_the_trajectory": 0.5, "from_a_head-on_collision_of_two_free_atoms": 4.8}}, "where_the_energy_is_at_the_end_eV": {"the_motion_of_all_that_left": 21.24, "the_motion_of_all_that_stayed": 8.75, "potential_energy": 12.55, "taken_up_by_friction": 8.9, "lost_by_the_total's_error": -1.44}, "some_steps": {"columns": ["fs", "the projectile's depth, Å", "its kinetic energy, eV", "its nearest atom, Å", "the slab's kinetic energy, eV", "the potential energy, eV"], "rows": [[0.8, -2.3, 50.03, "H 3.51", 0.0, -0.03], [5.0, -1.65, 50.04, "H 3.01", 0.0, -0.03], [9.2, -1.01, 49.82, "H 2.58", 0.0, 0.17], [13.4, -0.36, 48.53, "O 2.24", 0.04, 1.41], [17.6, 0.27, 40.5, "Hf 1.83", 0.42, 8.96], [23.1, 0.78, 0.87, "Hf 1.38", 8.81, 40.55], [26.8, 0.65, 11.91, "Hf 1.67", 22.87, 15.06], [34.1, -0.03, 20.86, "O 2.63", 25.12, 4.17], [40.6, -0.67, 21.24, "O 3.09", 23.67, 5.26], [47.0, -1.31, 21.3, "H 3.18", 22.53, 6.35], [53.4, -1.96, 21.28, "H 3.38", 20.22, 8.65], [94.1, null, null, null, 10.81, 18.04], [419.8, null, null, null, 8.75, 12.55]]}}, "the_hardest_collision": {"about": "The step with the greatest force on the projectile, before anything had left. Its potential energy counts from the slab at rest and the projectile far away, and is a single point in each method on r²SCAN's structures.", "fs": 23.1, "depth_Å": 0.78, "nearest_atom": "Hf", "distance_Å": 1.38, "r²SCAN_force_eV_per_Å": 145.5, "the_projectile's_kinetic_energy_eV": 0.87, "potential_energy_eV": {"r²SCAN": 40.55, "r²SCAN+rVV10": 40.35, "PBEsol": 39.43, "RPBE": 41.41}, "the_methods'_spread": "1.98 eV, which is 4% of the impact's energy", "potential_energy_in_tests_eV": {"r²SCAN with a cutoff of 600 eV": 40.4}}, "afterwards": {"about": "The slab was relaxed in r²SCAN to forces of 0.07 eV/Å, which can leave a few tenths of an eV of strain. The lasting energy is that of this slab, and of each atom or group that was taken out, relaxed and at rest, over the untouched slab's and the free projectile's. The other methods' are single points on r²SCAN's structures.", "lasting_energy_eV (negative is downhill)": {"r²SCAN": 0.09, "r²SCAN+rVV10": 0.09, "PBEsol": 0.08, "RPBE": 0.05}, "methods_on_its_sign": "too near zero to tell", "starting_places_with_no_like_atom_within_1_Å": "1 H", "the_furthest_moves_of_over_1_Å": ["H from 0.43 -3.05 0.08 to -0.68 -4.74 0.45"]}, "starting_structure": {"about": "36 atoms at and beneath the first contact, relaxed in r²SCAN. All places are in Cartesian Å, with x and y from the aim, and z from the host's top. The line of flight crosses x = y = 0 at z = -2.09.", "cell": [[11.87, 0.0, 0.0], [-4.945, 11.033, 0.0], [0.0, 0.0, 28.5]], "r²SCAN_gap_on_these_k-points_eV": 4.8, "atoms": ["H -2.62 -1.80 0.23", "H 3.64 1.88 0.23", "H 0.43 -3.05 0.08", "H 1.09 4.31 0.08", "H 1.54 2.80 0.04", "O 0.72 3.41 0.00", "O 0.06 -3.95 0.00", "O 2.85 1.88 -0.32", "O -3.42 -1.80 -0.32", "H 2.07 -0.19 -0.53", "O 1.54 -0.89 -0.97", "O -1.21 1.76 -1.52", "O -1.05 -1.91 -1.71", "Hf -0.09 -0.03 -2.09", "Hf 0.04 3.37 -2.18", "Hf -0.62 -3.99 -2.18", "O 1.18 1.56 -2.29", "O 1.41 -3.39 -2.32", "O -4.20 0.29 -2.32", "O 2.07 3.97 -2.32", "Hf -3.10 -1.55 -2.37", "Hf 3.17 2.12 -2.37", "Hf 2.66 -1.84 -2.66", "Hf -2.95 1.84 -2.66", "O 3.60 0.14 -2.97", "O -2.01 3.82 -2.97", "O -2.67 -3.53 -2.97", "O -1.86 0.02 -3.25", "O 0.93 -0.89 -3.57", "O 0.08 3.09 -4.22", "O 2.80 2.09 -4.61", "O -2.65 1.95 -4.79", "O -1.05 -1.83 -5.37", "Hf -2.18 -0.04 -5.42", "Hf 0.90 -1.24 -5.59", "O -0.22 0.58 -5.60"]}, "notes_on_the_results": {"doubts": ["The total energy rose by up to 1.44 eV (3% of the impact's energy)."]}, "run_times": ["r²SCAN relaxation in VASP (180 atoms): 3,686 s on 32 vCPUs (AMD EPYC).", "single points of a free atom or molecule in VASP, in several spin states (r²SCAN), 2 runs (1 atoms): 32 to 34 s each on 16 vCPUs (AMD EPYC, Intel Xeon).", "a leg of a r²SCAN trajectory in VASP, 6 runs (181 atoms): 1,985 to 7,774 s each on 32 vCPUs (AMD EPYC).", "single points in VASP (r²SCAN, r²SCAN+rVV10, PBEsol, RPBE), 3 runs (180 to 181 atoms): 482 to 616 s each on 32 vCPUs (AMD EPYC, Intel Xeon).", "single points of a free atom or molecule in VASP, in several spin states (r²SCAN, r²SCAN+rVV10, PBEsol, RPBE) (1 atoms): 54 s on 16 vCPUs (AMD EPYC).", "r²SCAN relaxation in VASP, after an impact (180 atoms): 4,193 s on 32 vCPUs (Intel Xeon).", "r²SCAN single point in VASP, with Bader's charges by critic2 (180 atoms): 427 s on 32 vCPUs (AMD EPYC).", "single point in VASP (r²SCAN), 2 runs (180 to 181 atoms): 613 to 3,310 s each on 32 vCPUs (AMD EPYC)."]}